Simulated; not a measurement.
{"formula": "Ag3NpBr8", "space_group": "R-3m", "property": "band gap", "method": {"name": "HSE06, without phonons or spin–orbit coupling", "program": "dft"}, "notes": ["HSE06 exaggerates a metal's splitting of the spins, and can make a half-metal of one that really has no such gap, or no moments.", "The calculation keeps the crystal's symmetry, so it could miss a gap that needs orbitals or charges to order, or atoms to pair.", "The remaining notes are on the crystal's structure and ground state.", "A partly filled 5f shell has several states in r²SCAN, and a calculation can end in one that is up to 0.1 eV per atom above the lowest, with another gap and another ranking of the magnetic orders.", "The ground state's moments on neptunium are the spins alone, without the orbital moments that spin–orbit coupling brings. The real moments on neptunium, and their order, may be quite different, or they may vanish.", "Without a U, r²SCAN+rVV10 can turn an insulating oxide or halide with moments into a metal.", "r²SCAN+rVV10 can give a metal moments that are too large, or that the real one lacks, and can choose the wrong order."], "caution": "Some of these results are doubtful; see the notes after them.", "values": {"band_gap_eV": 0.0, "gap_of_one_spin_eV": 3.39}, "structure": {"cell": {"a": 8.013, "c": 18.76}, "sites": [["Ag", "9d", 0.5, 0, 0.5], ["Np", "3b", 0, 0, 0.5], ["Br", "6c", 0, 0, 0.2388], ["Br", "18h", 0.1593, 0.8407, 0.5893]], "relaxed_in": "r²SCAN+rVV10", "starting_structure": "a guess, made by putting other elements into a known structure and scaling its cell"}, "ground_state": {"method": "r²SCAN+rVV10", "program": "dft", "energy_above_hull_meV_per_atom": 5, "band_gap_eV": 0.0, "band_gap_with_spin_orbit_eV": 0.0, "magnetic_order": "ferromagnetic"}, "notes_on_the_results": {"notes": ["It is a half-metal in HSE06: the minority spin has a gap of 3.39 eV, with the Fermi level about 0.3 eV above the gap's lower edge.", "In r²SCAN+rVV10 it is a half-metal too.", "The remaining notes are on the crystal's structure and ground state.", "The crystal's relaxation began in space group C2/m with 12 atoms in the primitive cell, and ended within 0.03 Å of the higher symmetry of space group R-3m.", "The ground state's Fermi level lies about 0.1 eV below a gap of about 0.7 eV, with 2 holes between them for every 24 atoms. r²SCAN puts the filled 5f levels of neptunium too high and the empty ones too low, which can close a gap, and then makes its magnetic order unreliable."], "on_the_method": {"known_error": "In our tests HSE06 and r²SCAN disagreed on which magnets are half-metals, as on Co₂MnSi and Co₂FeSi, and we have no test of one spin's gap against measurement."}}, "run_times": {"this_property": ["HSE06 single point with band energies, with its SCF unconverged (24 atoms, 18 k-points, bands at 12 k-points, spin-polarised): 81 s on 32 vCPUs (AMD EPYC).", "HSE06 single point with band energies, 2 runs (24 atoms, 18 k-points, bands at 12 k-points, spin-polarised): 33 min to 2.1 h each on 32 vCPUs (AMD EPYC).", "PBEsol+U single point, 3 runs (24 atoms, 4 k-points, spin-polarised): 17 to 37 s each on 4 vCPUs (AMD EPYC), summing to 82 s.", "PBEsol+U search for the lowest filling of the orbitals (24 atoms, 4 k-points, spin-polarised, light settings): 4.9 min on 4 vCPUs (AMD EPYC).", "Together these used 86 vCPU-hours."]}}